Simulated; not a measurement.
{"formula": "Sr3Te2O9", "space_group": "P6_3/mmc", "property": "phonon spectrum", "method": {"name": "harmonic phonons by finite displacements in r²SCAN", "program": "Our DFT code for the forces and phonopy 4.13 for the interpolation, with our own scripts for the force constants and sums", "known_error": "In our tests of r²SCAN, 11 of 136 crystals with a measured structure had an imaginary mode, and in 7 crystals whose lowest mode was at 20i to 73i cm⁻¹, VASP's lay within 9 cm⁻¹ of it."}, "notes": ["The force constants are from frozen waves at 4 distinct wavevectors, on a superlattice that is at least 11 Å across.", "The LO–TO splitting is from Born charges and ε∞ found by perturbation theory in our DFT code with r²SCAN.", "The zone's boundary is listed only where a wave doubles the cell.", "The dispersion's lines are in the reciprocal axes of the conventional cell, and run from Γ up to the wave that doubles the primitive cell. A point with * is interpolated, which is least sure for the lowest branches, and can make a real mode imaginary. At ζ = 0 the longitudinal modes have their shift for that direction.", "A negative frequency is an imaginary one.", "The values leave out spin–orbit coupling.", "The remaining notes are on the crystal's structure and ground state.", "The gap in r²SCAN is typically 20 to 30% too narrow, by our tests."], "caution": "Some of these results are doubtful; see the notes after them.", "structure": {"cell": {"a": 5.661, "c": 13.97}, "sites": [["Sr", "2c", "1/3", "2/3", 0.25], ["Sr", "4f", "1/3", "2/3", 0.5551], ["Te", "4e", 0, 0, 0.1477], ["O", "6h", 0.8519, 0.7038, 0.25], ["O", "12k", 0.1698, 0.3396, 0.089]], "relaxed_in": "r²SCAN", "starting_structure": "a guess, made by putting other elements into another crystal's structure, and relaxing or resizing it with learned potentials"}, "values": {"has_imaginary_modes": true, "most_imaginary_frequency_cm-1": -126, "most_imaginary_at": "Γ", "highest_frequency_cm-1": 802, "optical_frequencies_at_gamma_cm-1": [-126, -57, 45, 45, 50, 56, 56, 69, 69, 83, 83, 85, 102, 102, 105, 110, 114, 114, 114, 122, 122, 129, 131, 131, 131, 132, 134, 137, 137, 209, 209, 212, 212, 222, 222, 223, 223, 239, 245, 285, 290, 294, 294, 298, 304, 304, 340, 340, 351, 351, 419, 435, 435, 436, 436, 439, 449, 456, 456, 456, 456, 534, 534, 534, 534, 545, 614, 647, 647, 722, 722, 723, 723, 728, 728, 729, 729, 759, 787, 792, 800], "frequencies_at_zone_boundary_cm-1": {"A": [-108, -108, 20, 20, 20, 20, 57, 57, 77, 77, 77, 77, 87, 87, 87, 87, 110, 110, 110, 110, 117, 117, 117, 117, 118, 118, 135, 135, 135, 135, 153, 153, 210, 210, 210, 210, 222, 222, 222, 222, 242, 242, 288, 288, 299, 299, 299, 299, 346, 346, 346, 346, 412, 412, 435, 435, 435, 435, 445, 445, 456, 456, 456, 456, 534, 534, 534, 534, 614, 614, 647, 647, 723, 723, 723, 723, 729, 729, 729, 729, 789, 789, 798, 798], "M": [-40, 37, 40, 48, 61, 67, 75, 77, 82, 83, 87, 97, 100, 101, 104, 109, 110, 112, 114, 125, 125, 126, 130, 139, 141, 141, 150, 150, 172, 175, 177, 204, 214, 218, 218, 220, 231, 247, 251, 262, 264, 265, 268, 279, 283, 286, 289, 291, 321, 328, 334, 345, 360, 368, 415, 427, 441, 443, 459, 460, 479, 481, 482, 484, 517, 531, 531, 531, 579, 583, 635, 636, 723, 724, 731, 732, 739, 741, 765, 765, 772, 777, 794, 802], "L": [23, 23, 58, 58, 69, 69, 78, 78, 79, 79, 84, 84, 99, 99, 108, 108, 112, 112, 119, 119, 126, 126, 126, 126, 140, 140, 153, 153, 170, 170, 195, 195, 210, 210, 224, 224, 230, 230, 257, 257, 270, 270, 273, 273, 277, 277, 310, 310, 327, 327, 328, 328, 362, 362, 422, 422, 442, 442, 460, 460, 481, 481, 482, 482, 524, 524, 531, 531, 581, 581, 636, 636, 724, 724, 731, 731, 740, 740, 765, 765, 775, 775, 798, 798]}, "dispersion_cm-1": {"(ζ, 0, 0)": {"ζ = 0": [-126, -57, 0, 0, 0, 45, 45, 50, 56, 56, 69, 69, 83, 85, 102, 102, 105, 108, 110, 114, 114, 114, 122, 122, 129, 131, 131, 132, 134, 137, 137, 197, 209, 209, 212, 212, 222, 223, 223, 232, 239, 245, 285, 290, 294, 294, 298, 304, 304, 340, 345, 351, 351, 419, 435, 435, 436, 439, 449, 456, 456, 456, 456, 468, 534, 534, 534, 545, 548, 614, 647, 647, 722, 722, 723, 723, 728, 729, 729, 759, 787, 789, 792, 800], "ζ = 1/4*": [-89, 26, 27, 28, 63, 63, 69, 73, 78, 79, 85, 86, 96, 99, 99, 101, 103, 109, 113, 115, 117, 118, 121, 130, 131, 135, 138, 139, 142, 154, 172, 189, 210, 211, 213, 223, 226, 230, 235, 248, 253, 257, 275, 283, 288, 292, 295, 298, 314, 333, 343, 351, 354, 373, 428, 438, 438, 439, 458, 458, 466, 469, 472, 476, 532, 533, 533, 557, 563, 565, 643, 643, 723, 724, 730, 731, 732, 739, 745, 764, 776, 785, 792, 801], "ζ = 1/2": [-40, 37, 40, 48, 61, 67, 75, 77, 82, 83, 87, 97, 100, 101, 104, 109, 110, 112, 114, 125, 125, 126, 130, 139, 141, 141, 150, 150, 172, 175, 177, 204, 214, 218, 218, 220, 231, 247, 251, 262, 264, 265, 268, 279, 283, 286, 289, 291, 321, 328, 334, 345, 360, 368, 415, 427, 441, 443, 459, 460, 479, 481, 482, 484, 517, 531, 531, 531, 579, 583, 635, 636, 723, 724, 731, 732, 739, 741, 765, 765, 772, 777, 794, 802]}, "(ζ, ζ, 0)": {"ζ = 0": [-126, -57, 0, 0, 0, 45, 45, 50, 56, 56, 69, 69, 83, 85, 102, 102, 105, 108, 110, 114, 114, 114, 122, 122, 129, 131, 131, 132, 134, 137, 137, 197, 209, 209, 212, 212, 222, 223, 223, 232, 239, 245, 285, 290, 294, 294, 298, 304, 304, 340, 345, 351, 351, 419, 435, 435, 436, 439, 449, 456, 456, 456, 456, 468, 534, 534, 534, 545, 548, 614, 647, 647, 722, 722, 723, 723, 728, 729, 729, 759, 787, 789, 792, 800], "ζ = 1/3*": [43, 44, 63, 76, 76, 79, 79, 84, 88, 88, 93, 106, 106, 106, 108, 108, 108, 108, 119, 119, 126, 131, 132, 132, 133, 140, 140, 157, 157, 172, 178, 212, 212, 222, 229, 229, 236, 236, 248, 248, 259, 274, 276, 276, 283, 288, 288, 302, 302, 346, 346, 347, 347, 353, 411, 424, 449, 449, 464, 464, 480, 480, 481, 481, 514, 526, 529, 529, 585, 585, 633, 634, 728, 728, 729, 729, 739, 741, 765, 766, 784, 784, 789, 789], "ζ = 1/2": [-40, 37, 40, 48, 61, 67, 75, 77, 82, 83, 87, 97, 100, 101, 104, 109, 110, 112, 114, 125, 125, 126, 130, 139, 141, 141, 150, 150, 172, 175, 177, 204, 214, 218, 218, 220, 231, 247, 251, 262, 264, 265, 268, 279, 283, 286, 289, 291, 321, 328, 334, 345, 360, 368, 415, 427, 441, 443, 459, 460, 479, 481, 482, 484, 517, 531, 531, 531, 579, 583, 635, 636, 723, 724, 731, 732, 739, 741, 765, 765, 772, 777, 794, 802]}, "(0, 0, ζ)": {"ζ = 0": [-126, -57, 0, 0, 0, 45, 45, 50, 56, 56, 69, 69, 83, 83, 85, 102, 102, 110, 114, 114, 114, 116, 122, 122, 129, 131, 131, 131, 132, 137, 137, 163, 209, 209, 212, 212, 222, 222, 223, 223, 239, 245, 285, 290, 294, 294, 304, 304, 340, 340, 351, 351, 407, 419, 435, 435, 436, 436, 439, 449, 456, 456, 456, 456, 534, 534, 534, 534, 613, 614, 647, 647, 722, 722, 723, 723, 728, 728, 729, 729, 787, 792, 794, 800], "ζ = 1/4*": [-122, -84, 10, 10, 30, 33, 33, 70, 70, 72, 72, 77, 81, 81, 81, 98, 98, 110, 112, 115, 115, 117, 120, 120, 121, 127, 133, 133, 136, 136, 142, 160, 208, 208, 216, 216, 216, 216, 226, 226, 240, 244, 286, 289, 295, 295, 303, 303, 342, 342, 349, 349, 409, 417, 435, 435, 436, 436, 441, 448, 456, 456, 456, 456, 534, 534, 534, 534, 613, 614, 647, 647, 722, 722, 723, 723, 728, 728, 729, 729, 788, 791, 796, 800], "ζ = 1/2": [-108, -108, 20, 20, 20, 20, 57, 57, 77, 77, 77, 77, 87, 87, 87, 87, 110, 110, 110, 110, 117, 117, 117, 117, 118, 118, 135, 135, 135, 135, 153, 153, 210, 210, 210, 210, 222, 222, 222, 222, 242, 242, 288, 288, 299, 299, 299, 299, 346, 346, 346, 346, 412, 412, 435, 435, 435, 435, 445, 445, 456, 456, 456, 456, 534, 534, 534, 534, 614, 614, 647, 647, 723, 723, 723, 723, 729, 729, 729, 729, 789, 789, 798, 798]}}, "density_of_states": {"bin_width_cm-1": 50, "percent_of_modes": [2, 13, 17, 4, 9, 9, 6, 3, 5, 7, 5, 2, 2, 0, 8, 7, 0], "percent_imaginary": 1.2}, "mean_frequency_cm-1": null, "zero_point_energy_meV_per_atom": null, "vibrational_entropy_J_per_K_mol_atoms": null, "isochoric_heat_capacity_J_per_K_mol_atoms": null}, "ground_state": {"method": "r²SCAN", "program": "our DFT code", "energy_above_hull_meV_per_atom": 62, "magnetic_order": "none"}, "notes_on_the_results": {"notes": ["There are imaginary modes at 3 of the 4 wavevectors that were calculated. The lowest calculated mode is 126i cm⁻¹ at Γ. It has 100% of its kinetic energy on O, and moves the atoms mostly perpendicular to c. O moves furthest. So the crystal would distort at 0 K, unless zero-point motion prevents it. Heat can make such a structure stable, which harmonic phonons can't show.", "The optical frequencies at Γ are without the shift of the longitudinal modes, which takes none above the highest.", "The sums over the modes don't count as values, since they need every mode to be real. With every imaginary mode, which is 1.2% of all, taken as a real one of the same size, the sums over the zone give a mean frequency of 330 cm⁻¹, a zero-point energy of 61.3 meV per atom, and at 298 K an entropy of 24.1 and a heat capacity of 19.5 J/(K·mol of atoms). The lowest gap in the spectrum runs from 484 to 514 cm⁻¹."]}, "run_times": {"this_property": ["Our DFT code, r²SCAN single point (28 atoms, 72 k-points): 32 s on 4 vCPUs (Intel Xeon).", "Our DFT code, r²SCAN single point, 44 runs: from 12 s (28 atoms, 72 k-points) to 1.7 min (56 atoms, 36 k-points) on 16 vCPUs, summing to 41 min.", "Our DFT code, r²SCAN DFPT permittivity and Born charges with their ground state (28 atoms, 32 k-points, further k-points of its own for the field's response): 23 s on 16 vCPUs (Intel Xeon).", "phonopy, phonon spectrum and thermal properties from given force constants (28 atoms): 7 s on 4 vCPUs (AMD EPYC).", "phonopy, phonon density of states from given force constants (28 atoms): 4 s on 4 vCPUs (AMD EPYC).", "phonopy, phonon dispersion from given force constants (28 atoms): 2 s on 4 vCPUs (AMD EPYC).", "Together these used 11 vCPU-hours."]}}